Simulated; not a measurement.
{"formula": "CmHCl2", "space_group": "R3m", "property": "orbital make-up of the electronic states", "method": {"name": "r²SCAN+rVV10, with Löwdin's projections of the states", "program": "our DFT code", "known_error": "In our tests on 61 crystals, our DFT code and VASP agreed within 0.05 eV on a centre and 1 point on a share nine times in ten, but another choice of orbitals often changes a share by 10 to 60% of itself, and typically moves a centre by 0.1 eV, or by 0.3 for an early metal's d and 0.7 for a metal's p."}, "notes": ["Our DFT code projects the states on free atoms' orbitals, made orthogonal by Löwdin's method, and our own script averages over energy, so counts and shares are approximate.", "A shell's centre is the mean energy of the middle 80% of its filled states, over all its element's atoms, and its marks are the means around their 10% and 90% points. Its count includes its share of the bonds, so a formally empty shell has one too.", "Energies are from the valence-band top, and states are counted down to −12 eV, or −17 for Cm 6d and Cl 3p. A shell may have gaps between its marks, so its centre is a mean and needn't be a level. Weight in a distant band can pull a mark far out, and the centre too.", "In reality the 5f states of Cm are much changed by spin–orbit coupling and by correlation, which are left out, so their figures are only a rough guide.", "The shares of the highest filled and the lowest empty state are means over any states that are degenerate with them. Those within 0.3 eV can differ, since a flatter band nearby can outweigh that state.", "The rest of the states lies in shells that aren't named, such as most elements' outer s, or in no orbital, as between the atoms. Most metals' empty p shells aren't projected on, so their neighbours' counts and shares take in part of that weight.", "The d shell of Cm is wide enough to take in part of the neighbours' states, so its weight in the filled states can be too high.", "The remaining notes are on the crystal's structure and ground state.", "Nearly all the compounds of Cm from which the hull is built are copies of like elements' compounds, so a missing competing phase is likelier than usual.", "The gap of a halide in r²SCAN+rVV10 is typically 25 to 35% too narrow, by our tests.", "With spin–orbit coupling a gap in r²SCAN+rVV10 is usually too narrow, so it needn't be nearer the real one than the gap without.", "r²SCAN+rVV10 can choose the wrong magnetic order, or give one to a crystal that really has none."], "structure": {"cell": {"a": 3.836, "c": 19.445}, "sites": [["Cm", "3a", 0, 0, 0], ["H", "3a", 0, 0, 0.3334], ["Cl", "3a", 0, 0, 0.5752], ["Cl", "3a", 0, 0, 0.7581]], "relaxed_in": "r²SCAN+rVV10", "starting_structure": "a guess, made by putting other elements into another crystal's structure, with its cell estimated from like compounds, by learned potentials and a fit to DFT's volumes"}, "values": {"filled_shells": {"Cm 6d": {"electrons_per_atom": 1.8, "centre_eV": null, "lower_mark_eV": null, "upper_mark_eV": -0.8}, "Cm 5f": {"electrons_per_atom": 7.1, "centre_eV": -1.68, "lower_mark_eV": -2.5, "upper_mark_eV": -1.0}, "H 1s": {"electrons_per_atom": 1.1, "centre_eV": -2.14, "lower_mark_eV": -4.4, "upper_mark_eV": -0.5}, "Cl 3p": {"electrons_per_atom": 5.3, "centre_eV": -2.67, "lower_mark_eV": -3.8, "upper_mark_eV": -1.4}}, "shares_within_0.3_eV_of_the_valence_band_top_percent": {"Cm 5f": 33, "Cl 3p": 31, "H 1s": 21, "Cm 6d": 13, "the rest": 2}, "shares_within_0.3_eV_of_the_conduction_band_bottom_percent": {"Cm 5f": 93, "Cm 6d": 4, "Cl 3p": 1, "the rest": 2}, "shares_of_the_highest_filled_state_percent": {"Cm 5f": 35, "Cl 3p": 35, "H 1s": 22, "Cm 6d": 6, "the rest": 2}, "shares_of_the_lowest_empty_state_percent": {"Cm 5f": 90, "Cm 6d": 6, "the rest": 3}}, "ground_state": {"method": "r²SCAN+rVV10", "program": "our DFT code", "energy_above_hull_meV_per_atom": 0, "magnetic_order": "antiferromagnetic"}, "notes_on_the_results": {"notes": ["Part of Cm 6d lies far down, among the s bands, which pull its lower mark down to −12.7 eV, and can pull its centre too, which comes out at −3.56 eV, so neither is given as a value."]}, "run_times": {"this_property": ["Our DFT code, r²SCAN+rVV10 single point with density of states (8 atoms, 196 k-points, 2,025-point k-mesh for the density of states, spin-polarised): 63 s on 16 vCPUs (Intel Xeon)."]}}